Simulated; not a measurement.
{"series": "The cleavage of wurtzite AlN on (1 0 -1 0), with guests between sites, 1 in 4 cells", "what_changes": "the guest", "about": "These values are gathered from the members' own records, and the series may have further members that aren't given here. A pair of members is compared in the methods that have both. The methods disagree on it if two put it in opposite orders, each by more than any stated margin, and it's otherwise too close to tell if one is within that margin. Signs are counted likewise. A percentage is null where the mean size is within the margin. Agreement between methods doesn't show that they're right.", "quantities": [{"quantity": "the change in the relaxed work of separation, in eV for each guest", "methods_and_checks": ["The work of separation is the energy to part the crystal at a cut, per unit area, and so is the sum of the two new faces' energies. The rigid one moves the two sides apart with no atom relaxed, and the traction is its slope with the opening. The relaxed work's change for each guest is the guest's energy on the new face less that in the crystal, which is the segregation energy in Rice and Wang's theory of embrittlement. A negative one weakens the crystal. The number of guests is fixed, as in a fast fracture, and every cell is neutral. r²SCAN relaxed a member in VASP 6.6.1 (a patched build), and any other functional is a single point on its structures, strained to its own lattice but for HSE06 and r²SCAN+rVV10. Values of this sort haven't been checked against measurements."], "members": [{"member": "H", "note": "The clean slab's relaxation reaches its held middle, whose bonds changed by up to 1.4% and whose forces reach 0.5 eV/Å. So a thicker slab may give a lower work.", "r2SCAN": -3.1, "PBEsol": -2.95, "r2SCAN+rVV10": -3.11, "HSE06": -3.19}, {"member": "He", "note": "The clean slab's relaxation reaches its held middle, whose bonds changed by up to 1.4% and whose forces reach 0.5 eV/Å. So a thicker slab may give a lower work. The guest has left the face and is nearly free. The forces there are under the relaxation's tolerance, so its height means little.", "r2SCAN": -2.15, "PBEsol": -1.96, "r2SCAN+rVV10": -2.09, "HSE06": -2.14}, {"member": "Li", "note": "The clean slab's relaxation reaches its held middle, whose bonds changed by up to 1.4% and whose forces reach 0.5 eV/Å. So a thicker slab may give a lower work.", "r2SCAN": -4.82, "PBEsol": -4.13, "r2SCAN+rVV10": -4.83, "HSE06": -4.68}, {"member": "N", "note": "The clean slab's relaxation reaches its held middle, whose bonds changed by up to 1.4% and whose forces reach 0.5 eV/Å. So a thicker slab may give a lower work.", "r2SCAN": -2.33, "PBEsol": -2.13, "r2SCAN+rVV10": -2.33, "HSE06": -2.32}, {"member": "Fe", "note": "The clean slab's relaxation reaches its held middle, whose bonds changed by up to 1.4% and whose forces reach 0.5 eV/Å. So a thicker slab may give a lower work. The rigid cut was tried with the guest on either half, and that of the lower work is given.", "r2SCAN": -4.7, "PBEsol": -3.56, "r2SCAN+rVV10": -4.63, "HSE06": -4.95}, {"member": "Ni", "note": "From either of two starts, a single point for PBEsol's value kept under half the moments of the state that it repeats, so it may be another magnetic state's. The clean slab's relaxation reaches its held middle, whose bonds changed by up to 1.4% and whose forces reach 0.5 eV/Å. So a thicker slab may give a lower work. The rigid cut was tried with the guest on either half, and that of the lower work is given.", "r2SCAN": -3.2, "PBEsol": -2.59, "r2SCAN+rVV10": -3.12, "HSE06": -3.37}], "agreement": {"margin": 0.03, "all methods": {"on_each_member's_sign": {"agree": 6, "disagree": 0}, "on_each_pair's_order": {"agree": 13, "disagree": 2}}, "PBEsol against r2SCAN": {"on_each_member's_sign": {"agree": 6, "disagree": 0}, "on_each_pair's_order": {"agree": 14, "disagree": 1}, "mean_difference": 0.497, "mean_absolute_difference_as_percent_of_the_mean_size": 14.7, "mean_absolute_difference_in_changes_between_members_as_percent_of_their_mean_size": 33.4}, "r2SCAN+rVV10 against r2SCAN": {"on_each_member's_sign": {"agree": 6, "disagree": 0}, "on_each_pair's_order": {"agree": 14, "disagree": 0, "too_close_to_tell": 1}, "mean_difference": 0.0317, "mean_absolute_difference_as_percent_of_the_mean_size": 1.1, "mean_absolute_difference_in_changes_between_members_as_percent_of_their_mean_size": 3.6}, "HSE06 against r2SCAN": {"on_each_member's_sign": {"agree": 6, "disagree": 0}, "on_each_pair's_order": {"agree": 14, "disagree": 1}, "mean_difference": -0.0583, "mean_absolute_difference_as_percent_of_the_mean_size": 3.3, "mean_absolute_difference_in_changes_between_members_as_percent_of_their_mean_size": 12.6}}}, {"quantity": "the change in the peak of the rigid traction, in per cent", "methods_and_checks": ["The work of separation is the energy to part the crystal at a cut, per unit area, and so is the sum of the two new faces' energies. The rigid one moves the two sides apart with no atom relaxed, and the traction is its slope with the opening. The relaxed work's change for each guest is the guest's energy on the new face less that in the crystal, which is the segregation energy in Rice and Wang's theory of embrittlement. A negative one weakens the crystal. The number of guests is fixed, as in a fast fracture, and every cell is neutral. r²SCAN relaxed a member in VASP 6.6.1 (a patched build), and any other functional is a single point on its structures, strained to its own lattice but for HSE06 and r²SCAN+rVV10. Values of this sort haven't been checked against measurements."], "members": [{"member": "H", "note": "The clean slab's relaxation reaches its held middle, whose bonds changed by up to 1.4% and whose forces reach 0.5 eV/Å. So a thicker slab may give a lower work.", "r2SCAN": -3.5, "PBEsol": -3.1, "r2SCAN+rVV10": -3.4}, {"member": "He", "note": "The clean slab's relaxation reaches its held middle, whose bonds changed by up to 1.4% and whose forces reach 0.5 eV/Å. So a thicker slab may give a lower work. The guest has left the face and is nearly free. The forces there are under the relaxation's tolerance, so its height means little.", "r2SCAN": -3.4, "PBEsol": -3.2, "r2SCAN+rVV10": -3.3}, {"member": "Li", "note": "The clean slab's relaxation reaches its held middle, whose bonds changed by up to 1.4% and whose forces reach 0.5 eV/Å. So a thicker slab may give a lower work.", "r2SCAN": -13.2, "PBEsol": -12.3, "r2SCAN+rVV10": -12.8}, {"member": "N", "note": "The clean slab's relaxation reaches its held middle, whose bonds changed by up to 1.4% and whose forces reach 0.5 eV/Å. So a thicker slab may give a lower work.", "r2SCAN": -4.5, "PBEsol": -4.4, "r2SCAN+rVV10": -4.4}, {"member": "Fe", "note": "The clean slab's relaxation reaches its held middle, whose bonds changed by up to 1.4% and whose forces reach 0.5 eV/Å. So a thicker slab may give a lower work. The rigid cut was tried with the guest on either half, and that of the lower work is given.", "r2SCAN": -11.1, "PBEsol": -10.3, "r2SCAN+rVV10": -10.7}, {"member": "Ni", "note": "From either of two starts, a single point for PBEsol's value kept under half the moments of the state that it repeats, so it may be another magnetic state's. The clean slab's relaxation reaches its held middle, whose bonds changed by up to 1.4% and whose forces reach 0.5 eV/Å. So a thicker slab may give a lower work. The rigid cut was tried with the guest on either half, and that of the lower work is given.", "r2SCAN": -14.8, "PBEsol": -13.9, "r2SCAN+rVV10": -14.4}], "agreement": {"margin": 1.0, "all methods": {"on_each_member's_sign": {"agree": 6, "disagree": 0}, "on_each_pair's_order": {"agree": 13, "disagree": 0, "too_close_to_tell": 2}}, "PBEsol against r2SCAN": {"on_each_member's_sign": {"agree": 6, "disagree": 0}, "on_each_pair's_order": {"agree": 13, "disagree": 0, "too_close_to_tell": 2}, "mean_difference": 0.55, "mean_absolute_difference_as_percent_of_the_mean_size": 6.5, "mean_absolute_difference_in_changes_between_members_as_percent_of_their_mean_size": 7.0}, "r2SCAN+rVV10 against r2SCAN": {"on_each_member's_sign": {"agree": 6, "disagree": 0}, "on_each_pair's_order": {"agree": 13, "disagree": 0, "too_close_to_tell": 2}, "mean_difference": 0.25, "mean_absolute_difference_as_percent_of_the_mean_size": 3.0, "mean_absolute_difference_in_changes_between_members_as_percent_of_their_mean_size": 2.9}}}]}